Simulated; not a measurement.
{"material": "Pnma GdScO₃(110) on Pbcn BiVO₄(010)", "family": "junctions of semiconductors and insulators", "design": {"substrate": "BiVO4 Pbcn", "film": "GdScO3", "fit": 1}, "method": "One abrupt interface between two stoichiometric slabs in vacuum, at 0 K, with the film strained to the substrate. Indices are on the axes of each space group's standard setting. Each crystal was relaxed beforehand in r²SCAN+rVV10 in VASP. The learned potential PET-MAD ranked its faces and endings, and with D3 chose the arrangement, and but for magnetic metals and some other magnets set the film's thinning and inner displacements and each slab's far face, which DFT holds as they are. r²SCAN+rVV10 in our DFT code (PAW, 480 eV, dipole correction) relaxed up to 6 Å on each side of the interface, and the same atoms of each slab alone, for up to three pairs of endings. The values are those of the pair with the highest work of separation less the cost of its two cuts, which is the potential's less what the bare slabs gain in DFT. Band edges are those of the unstrained bulk crystals in HSE06, plus any spin–orbit shift from r²SCAN in VASP, lined up by the atoms' potentials in each slab's middle, and followed to the interface along any field there.", "check_against_measurements": {"summary": "The valence offsets were compared with published measurements on 103 pairs, whatever face was measured, and the conduction offsets on 40, many of them derived from measured gaps. They were 0.91 and 0.93 eV off (root mean square). Half of the valence offsets were within 0.38 eV, but 19 missed by over 1 eV, and the worst by 3.9 eV. Sorted afterwards, those with a face that is said to be made neutral by a partly filled plane, or with a warning of a field, did no better than predicting no change, and those with a gap of over 6 eV were about 1.2 eV off. The work and the dipole are unchecked. About a fifth of the library was added after this comparison: most of its magnets, ordered alloys and semimetals, every crystal of over 24 atoms, and those with Pr, Nd or a noble gas.", "properties": {"valence offset": {"bar": "missed, with a mean error in a change of 0.92 eV, against a bar of 0.35 and 1.76 for predicting no change", "least_change_taken_as_resolved": "0.95 eV"}, "conduction offset": {"bar": "missed, with a mean error in a change of 0.70 eV, against a bar of 0.35 and 1.42 for predicting no change", "least_change_taken_as_resolved": "0.95 eV"}}}, "warnings": ["The 4f electrons of Gd are held in the core, as for a trivalent atom, by pslibrary's PAW files with an added f projector that was set by agreement with VASP.", "Nothing tests how far the two crystals would react in time, or whether this interface could be grown. Other faces, endings or oxygen contents can give very different values."], "caution": "Some of these results are doubtful; see the notes after them.", "substrate": {"formula": "BiVO4", "space_group": "Pbcn", "lattice_lengths_A": [5.014, 11.925, 5.257], "face": "(010)", "cells_in_the_ending": 1, "outer_planes_before_relaxing": "O₂, BiV at 1.0 Å, O₂ at 1.9 Å, O₂ at 2.7 Å", "on_the_relaxed_bare_face": "each element's outermost atom lies at a depth of 0.0 Å for O, 0.9 Å for V and 1.0 Å for Bi", "hse06_gap_eV": 3.55, "r2scan_rvv10_gap_without_spin_orbit_coupling_eV": 2.7, "spin_orbit_coupling_included": true, "bare_ionisation_energy_eV": 8.15, "bare_electron_affinity_eV": 4.6}, "film": {"formula": "GdScO3", "space_group": "Pnma", "lattice_lengths_A": [5.74, 7.91, 5.451], "face": "(110)", "cells_in_the_ending": 1, "outer_planes_before_relaxing": "O₂, GdO at 0.7 Å, Sc₂ at 1.4 Å, GdO at 2.1 Å (the cut goes through a plane of GdO₃, and leaves it partly filled, with O₂)", "on_the_relaxed_bare_face": "each element's outermost atom lies at a depth of 0.0 Å for O, 0.5 Å for Gd and 1.2 Å for Sc", "note": "The lattice lengths are the unstrained crystal's, and the bare levels the strained film's.", "hse06_gap_eV": 6.28, "r2scan_rvv10_gap_without_spin_orbit_coupling_eV": 5.03, "spin_orbit_coupling_included": true, "bare_ionisation_energy_eV": 7.34, "bare_electron_affinity_eV": 1.05}, "fit": "1 cell of GdScO₃(110) on 2 of BiVO₄(010), with [001] along [001], in 52.7 Å² and 176 atoms; the film is strained by +2.6% and −3.6% in the plane and +0.8% along its normal", "values": {"valence_offset_eV": 0.34, "conduction_offset_eV": 3.08, "work_of_separation_J_per_m2": 1.45, "shortest_distance_across_A": 1.8, "interface_dipole_eV": -0.47, "alignment": "staggered (type II), with the lower conduction edge in BiVO₄ and the higher valence edge in GdScO₃"}, "standard_errors": {}, "definitions": {"valence_offset_eV": "The film's valence edge less the substrate's.", "conduction_offset_eV": "The film's conduction edge less the substrate's.", "work_of_separation_J_per_m2": "The energy to part the interface into two relaxed slabs, with the film still strained.", "shortest_distance_across_A": "The shortest distance between an atom of the substrate and one of the film.", "interface_dipole_eV": "How far joining raises the film's levels against the substrate's, from where a common vacuum level puts them."}, "search": ["the learned potential PET-MAD, with D3's dispersion, relaxed 32 placings of 2 pairs of endings, and has a work of separation of 1.54 J/m² for this one", "BiVO₄ ends, before relaxing and in one cell of its face, in O₂, BiV at 1.0 Å, O₂ at 1.9 Å, O₂ at 2.7 Å", "GdScO₃ ends, before relaxing and in one cell of its face, in O₂, GdO at 0.7 Å, Sc₂ at 1.4 Å, GdO at 2.1 Å (the cut goes through a plane of GdO₃, and leaves it partly filled, with O₂)", "the potential has no spin, and was given Y in place of Gd"], "other_endings": ["in the same DFT with GdScO₃ ending in Gd, O₂ at 0.4 Å, O at 0.9 Å, Sc₂ at 1.5 Å (the cut goes through a plane of GdO₄, and leaves it partly filled, with O₂), which ranks 0.19 J/m² behind: valence offset +0.14 eV, conduction offset +2.87 eV, dipole −2.37 eV and work of separation 1.16 J/m², with a bare ionisation energy of 5.64 eV for GdScO₃ and O–Bi nearest across (its joined cell's furthest atom, of Gd, moved 1.04 Å)"], "bonding": "shortest distance across 1.80 Å (O–V, the film's atom first); contacts within 1.17 times their covalent radii and 0.7 Å of both atoms' shortest: O–V 1.9 per nm² at 1.80 Å, Sc–O 3.8 per nm² at 2.15–2.20 Å, O–Bi 3.8 per nm² at 2.24–2.39 Å, Gd–O 7.6 per nm² at 2.32–2.46 Å", "structure": {"cell_A": [[0.0, 5.257, 0.0], [-10.028, 0.0, 0.0], [0.0, 0.0, 56.0]], "symbols": "O O Bi V O O O O V Bi O O O O Bi V O O O O V Bi O O O O Bi V O O O O V Bi O O O O Bi V O O O O V Bi O O O O Bi V O O O O V Bi O O O O Bi V O O O O V Bi O O O O Bi V O O O O V Bi O O O O Bi V O O O O V Bi O O O O Gd O Sc Sc O Gd O O O O Gd O Sc Sc O Gd O O O O Gd O Sc Sc O Gd O O O O Gd O Sc Sc O Gd O O O O Gd O Sc Sc O Gd O O O O Gd O Sc Sc O Gd O O O O Gd O Sc Sc O Gd O O O O Gd O Sc Sc O Gd O O", "substrate_atoms": 96, "positions_from_the_learned_potential_A": [[-1.75, 0.2, 6.89], [-3.27, 2.43, 6.9], [-5.01, 3.94, 7.87], [-2.51, 1.31, 7.85], [-1.23, 2.21, 8.76], [-3.78, 0.42, 8.76], [-3.81, 3.08, 9.61], [-1.2, 4.8, 9.61], [-2.51, 3.94, 10.45], [-5.01, 1.32, 10.56], [-3.22, 5.05, 11.48], [-1.79, 2.84, 11.48], [-4.28, 2.41, 12.84], [-0.74, 0.21, 12.84], [-2.51, 3.94, 13.73], [-5.01, 1.31, 13.88], [-3.74, 0.44, 14.74], [-1.28, 2.19, 14.74], [-1.28, 4.82, 15.55], [-3.74, 3.07, 15.55], [-5.01, 3.94, 16.41], [-2.51, 1.31, 16.56], [-0.74, 2.84, 17.45], [-4.28, 5.04, 17.45], [-1.77, 0.21, 18.8], [-3.24, 2.41, 18.8], [-5.01, 3.94, 19.69], [-2.51, 1.31, 19.85], [-1.23, 2.19, 20.7], [-3.79, 0.44, 20.7], [-3.79, 3.07, 21.51], [-1.23, 4.82, 21.51], [-2.51, 3.94, 22.37], [-5.01, 1.31, 22.52], [-3.24, 5.04, 23.42], [-1.77, 2.84, 23.42], [-4.36, 2.47, 24.82], [-0.78, 0.25, 24.69], [-2.71, 3.81, 25.62], [-5.07, 1.24, 25.82], [-3.68, 0.56, 26.63], [-1.32, 2.15, 26.6], [-1.15, 4.02, 29.11], [-3.68, 3.2, 27.53], [-5.1, 3.94, 28.68], [-2.65, 1.6, 28.48], [-0.36, 1.82, 30.61], [-3.91, 5.09, 29.35], [-6.76, 0.2, 6.89], [-8.29, 2.43, 6.9], [-10.03, 3.94, 7.87], [-7.52, 1.31, 7.85], [-6.24, 2.21, 8.76], [-8.8, 0.42, 8.76], [-8.83, 3.08, 9.61], [-6.21, 4.8, 9.61], [-7.52, 3.94, 10.45], [-0.0, 1.32, 10.56], [-8.24, 5.05, 11.48], [-6.81, 2.84, 11.48], [-9.29, 2.41, 12.84], [-5.75, 0.21, 12.84], [-7.52, 3.94, 13.73], [0.0, 1.31, 13.88], [-8.75, 0.44, 14.74], [-6.29, 2.19, 14.74], [-6.29, 4.82, 15.55], [-8.75, 3.07, 15.55], [0.0, 3.94, 16.41], [-7.52, 1.31, 16.56], [-5.75, 2.84, 17.45], [-9.29, 5.04, 17.45], [-6.78, 0.21, 18.8], [-8.26, 2.41, 18.8], [0.0, 3.94, 19.69], [-7.52, 1.31, 19.85], [-6.24, 2.19, 20.7], [-8.8, 0.44, 20.7], [-8.8, 3.07, 21.51], [-6.24, 4.82, 21.51], [-7.52, 3.94, 22.37], [0.0, 1.31, 22.52], [-8.26, 5.04, 23.42], [-6.78, 2.84, 23.42], [-9.15, 2.4, 24.89], [-5.64, 0.1, 24.73], [-7.51, 3.79, 25.54], [-0.04, 1.26, 25.8], [-9.06, 0.25, 26.74], [-6.55, 1.97, 26.48], [-6.0, 4.61, 27.43], [-8.89, 2.78, 28.33], [-9.87, 3.27, 29.72], [-7.57, 1.1, 28.56], [-5.49, 2.2, 28.94], [-8.84, 4.38, 30.59], [-6.52, 1.56, 49.11], [-4.83, 4.21, 48.6], [-6.94, 3.54, 48.59], [-8.98, 4.73, 48.42], [-0.09, 3.4, 47.57], [-5.29, 0.76, 47.88], [-1.7, 2.22, 47.38], [-3.53, 3.47, 46.95], [-8.33, 2.68, 46.9], [-6.64, 5.06, 46.68], [-5.43, 2.4, 46.5], [-3.66, 0.3, 46.41], [-8.68, 0.58, 46.45], [-0.68, 4.62, 46.14], [-1.87, 1.03, 45.62], [-6.88, 3.44, 45.45], [-3.03, 2.56, 44.9], [-4.96, 1.03, 44.65], [-0.01, 1.65, 44.72], [-8.39, 4.51, 44.43], [-7.05, 1.88, 44.19], [-5.41, 4.19, 44.1], [-0.47, 3.72, 44.02], [-2.42, 5.19, 43.8], [-3.57, 3.55, 43.2], [-8.58, 0.92, 43.21], [-4.7, 1.94, 42.6], [-6.71, 3.42, 42.36], [-1.72, 2.87, 42.28], [-0.06, 5.21, 42.09], [-8.8, 2.55, 41.97], [-7.11, 0.27, 41.8], [-2.16, 0.78, 41.71], [-4.15, 4.55, 41.47], [-5.3, 0.92, 40.87], [-0.28, 3.55, 40.87], [-6.44, 2.56, 40.27], [-8.44, 1.06, 40.02], [-3.48, 1.58, 39.94], [-1.79, 4.55, 39.76], [-0.5, 1.89, 39.64], [-8.88, 4.23, 39.45], [-3.89, 3.68, 39.37], [-5.89, 5.17, 39.13], [-7.03, 3.55, 38.52], [-2.01, 0.92, 38.53], [-8.16, 1.94, 37.92], [-0.14, 3.42, 37.68], [-5.18, 2.87, 37.6], [-3.52, 5.21, 37.41], [-2.24, 2.55, 37.29], [-0.54, 0.27, 37.12], [-5.61, 0.78, 37.03], [-7.61, 4.55, 36.79], [-8.76, 0.92, 36.19], [-3.74, 3.55, 36.18], [-9.9, 2.55, 35.64], [-1.86, 1.06, 35.35], [-6.88, 1.6, 35.3], [-5.24, 4.57, 35.17], [-3.92, 1.91, 34.96], [-2.27, 4.22, 34.8], [-7.31, 3.7, 34.73], [-9.26, 5.18, 34.46], [-0.39, 3.59, 33.86], [-5.43, 0.91, 33.92], [-1.59, 1.96, 33.28], [-3.47, 3.36, 32.94], [-8.6, 2.84, 33.04], [-6.89, 5.12, 32.83], [-5.57, 2.56, 32.64], [-3.9, 0.18, 32.49], [-8.97, 0.77, 32.27], [-0.96, 4.63, 32.25], [-2.03, 0.9, 31.65], [-7.19, 3.46, 31.59], [-3.3, 2.28, 30.82], [-5.22, 1.03, 30.88], [-7.47, 1.67, 30.72], [-6.16, 4.41, 30.06]], "relaxed_positions_A": [[-1.75, 0.2, 6.89], [-3.27, 2.43, 6.9], [-5.01, 3.94, 7.87], [-2.51, 1.31, 7.85], [-1.23, 2.21, 8.76], [-3.78, 0.42, 8.76], [-3.81, 3.08, 9.61], [-1.2, 4.8, 9.61], [-2.51, 3.94, 10.45], [-5.01, 1.32, 10.56], [-3.22, 5.05, 11.48], [-1.79, 2.84, 11.48], [-4.28, 2.41, 12.84], [-0.74, 0.21, 12.84], [-2.51, 3.94, 13.73], [-5.01, 1.31, 13.88], [-3.74, 0.44, 14.74], [-1.28, 2.19, 14.74], [-1.28, 4.82, 15.55], [-3.74, 3.07, 15.55], [-5.01, 3.94, 16.41], [-2.51, 1.31, 16.56], [-0.74, 2.84, 17.45], [-4.28, 5.04, 17.45], [-1.77, 0.21, 18.8], [-3.24, 2.41, 18.8], [-5.01, 3.94, 19.69], [-2.51, 1.31, 19.85], [-1.23, 2.19, 20.7], [-3.79, 0.44, 20.7], [-3.79, 3.07, 21.51], [-1.23, 4.82, 21.51], [-2.51, 3.94, 22.37], [-5.01, 1.31, 22.52], [-3.24, 5.04, 23.42], [-1.77, 2.84, 23.42], [-4.38, 2.46, 24.84], [-0.77, 0.26, 24.62], [-2.73, 3.75, 25.66], [-5.1, 1.21, 25.82], [-3.73, 0.52, 26.63], [-1.35, 2.11, 26.58], [-1.18, 3.99, 29.08], [-3.7, 3.14, 27.55], [-5.14, 3.91, 28.66], [-2.67, 1.57, 28.54], [-0.37, 1.81, 30.57], [-3.96, 5.06, 29.34], [-6.76, 0.2, 6.89], [-8.29, 2.43, 6.9], [-10.03, 3.94, 7.87], [-7.52, 1.31, 7.85], [-6.24, 2.21, 8.76], [-8.8, 0.42, 8.76], [-8.83, 3.08, 9.61], [-6.21, 4.8, 9.61], [-7.52, 3.94, 10.45], [-0.0, 1.32, 10.56], [-8.24, 5.05, 11.48], [-6.81, 2.84, 11.48], [-9.29, 2.41, 12.84], [-5.75, 0.21, 12.84], [-7.52, 3.94, 13.73], [0.0, 1.31, 13.88], [-8.75, 0.44, 14.74], [-6.29, 2.19, 14.74], [-6.29, 4.82, 15.55], [-8.75, 3.07, 15.55], [0.0, 3.94, 16.41], [-7.52, 1.31, 16.56], [-5.75, 2.84, 17.45], [-9.29, 5.04, 17.45], [-6.78, 0.21, 18.8], [-8.26, 2.41, 18.8], [0.0, 3.94, 19.69], [-7.52, 1.31, 19.85], [-6.24, 2.19, 20.7], [-8.8, 0.44, 20.7], [-8.8, 3.07, 21.51], [-6.24, 4.82, 21.51], [-7.52, 3.94, 22.37], [0.0, 1.31, 22.52], [-8.26, 5.04, 23.42], [-6.78, 2.84, 23.42], [-9.16, 2.39, 24.87], [-5.65, 0.1, 24.7], [-7.54, 3.77, 25.57], [-0.06, 1.23, 25.77], [-9.08, 0.21, 26.7], [-6.59, 1.93, 26.47], [-6.04, 4.58, 27.41], [-8.89, 2.79, 28.29], [-9.88, 3.26, 29.69], [-7.59, 1.1, 28.55], [-5.55, 2.17, 28.93], [-8.89, 4.37, 30.58], [-6.5, 1.57, 49.16], [-4.8, 4.22, 48.65], [-6.91, 3.55, 48.65], [-8.95, 4.74, 48.47], [-0.06, 3.4, 47.62], [-5.26, 0.77, 47.93], [-1.68, 2.23, 47.44], [-3.5, 3.48, 47.0], [-8.3, 2.69, 46.95], [-6.61, 5.06, 46.74], [-5.41, 2.41, 46.56], [-3.63, 0.3, 46.46], [-8.65, 0.59, 46.5], [-0.65, 4.63, 46.19], [-1.85, 1.03, 45.67], [-6.85, 3.45, 45.5], [-3.0, 2.57, 44.95], [-4.93, 1.03, 44.7], [0.02, 1.66, 44.78], [-8.36, 4.52, 44.48], [-7.02, 1.89, 44.24], [-5.39, 4.2, 44.16], [-0.44, 3.72, 44.08], [-2.39, 5.2, 43.86], [-3.54, 3.56, 43.26], [-8.55, 0.93, 43.26], [-4.67, 1.94, 42.66], [-6.68, 3.43, 42.41], [-1.69, 2.88, 42.34], [-0.04, 5.22, 42.15], [-8.78, 2.56, 42.02], [-7.08, 0.27, 41.85], [-2.13, 0.79, 41.76], [-4.13, 4.55, 41.52], [-5.27, 0.93, 40.92], [-0.26, 3.56, 40.92], [-6.41, 2.56, 40.32], [-8.41, 1.07, 40.08], [-3.45, 1.59, 39.99], [-1.76, 4.56, 39.81], [-0.47, 1.9, 39.69], [-8.85, 4.24, 39.5], [-3.86, 3.69, 39.42], [-5.86, 5.17, 39.18], [-7.0, 3.56, 38.58], [-1.98, 0.93, 38.58], [-8.13, 1.94, 37.98], [-0.11, 3.43, 37.73], [-5.15, 2.88, 37.66], [-3.49, 5.22, 37.47], [-2.21, 2.56, 37.34], [-0.52, 0.27, 37.17], [-5.59, 0.79, 37.08], [-7.59, 4.55, 36.84], [-8.73, 0.93, 36.24], [-3.71, 3.56, 36.24], [-9.84, 2.55, 35.65], [-1.83, 1.06, 35.4], [-6.88, 1.57, 35.3], [-5.19, 4.56, 35.16], [-3.92, 1.92, 34.99], [-2.24, 4.18, 34.85], [-7.3, 3.71, 34.75], [-9.28, 5.2, 34.49], [-0.38, 3.59, 33.9], [-5.42, 0.93, 33.95], [-1.54, 1.95, 33.28], [-3.45, 3.37, 32.99], [-8.61, 2.89, 33.02], [-6.86, 5.14, 32.8], [-5.6, 2.58, 32.65], [-3.87, 0.23, 32.53], [-8.99, 0.78, 32.3], [-1.03, 4.6, 32.27], [-2.04, 0.9, 31.67], [-7.21, 3.47, 31.59], [-3.3, 2.24, 30.75], [-5.27, 0.99, 30.9], [-7.51, 1.68, 30.71], [-6.24, 4.38, 30.01]], "largest_force_eV_per_A": 0.077}, "notes_on_the_results": {"known_limit": "Where our DFT code holds a lanthanide's 4f shell in the core, it uses pslibrary's PAW files with an added f projector. That projector was set by agreement with VASP, so a repeat in VASP isn't wholly independent. Pbcn BiVO₄'s gap here, which adds spin–orbit shifts from r²SCAN in VASP to HSE06's edges at a set of k-points, is probably wider than HSE06's own. ", "warnings": ["GdScO₃'s bare levels, and so the dipole, are those of its partly filled plane, and may be far from a real surface's. So may the line-up, where the crystals hardly bond.", "The joined cell has rearranged, moving an atom of O in BiVO₄ by 1.8 Å, and another search could end elsewhere."]}, "run_times": ["structure search with the learned potential PET-MAD and D3 (176 atoms): 349 s on 16 vCPUs (Intel Xeon).", "r²SCAN+rVV10 potentials and edges of a bulk crystal in our DFT code (24 atoms): 9 s on 16 vCPUs (AMD EPYC).", "HSE06 band edges of a bulk crystal in our DFT code (24 atoms): 12 s on 60 vCPUs (AMD EPYC).", "r²SCAN+rVV10 potentials and edges of a bulk crystal in our DFT code (20 atoms): 10 s on 16 vCPUs (AMD EPYC).", "HSE06 band edges of a bulk crystal in our DFT code (20 atoms): 62 s on 60 vCPUs (AMD EPYC).", "r²SCAN+rVV10 relaxation of a slab in our DFT code, 6 runs (80 to 176 atoms): 348 to 8,605 s each on 16 vCPUs (Intel Xeon).", "r²SCAN+rVV10 single point of a slab in our DFT code, 4 runs (80 to 176 atoms): 88 to 2,653 s each on 16 vCPUs (Intel Xeon).", "r²SCAN+rVV10 relaxation of a slab in our DFT code (96 atoms): 73 s on 16 vCPUs (AMD EPYC).", "r²SCAN+rVV10 single point of a slab in our DFT code (96 atoms): 38 s on 16 vCPUs (AMD EPYC)."]}